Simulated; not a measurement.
{"material": "Pnma LaLuO₃(001) on F-43m SiC(110)", "family": "junctions of semiconductors and insulators", "design": {"substrate": "SiC", "film": "LaLuO3", "fit": 1}, "method": "One abrupt interface between two stoichiometric slabs in vacuum, at 0 K, with the film strained to the substrate. Indices are on the axes of each space group's standard setting. Each crystal was relaxed beforehand in r²SCAN+rVV10 in VASP. The learned potential PET-MAD ranked its faces and endings, and with D3 chose the arrangement, and but for magnetic metals and some other magnets set the film's thinning and inner displacements and each slab's far face, which DFT holds as they are. r²SCAN+rVV10 in our DFT code (PAW, 480 eV, dipole correction) relaxed up to 6 Å on each side of the interface, and the same atoms of each slab alone, for up to three pairs of endings. The values are those of the pair with the highest work of separation less the cost of its two cuts, which is the potential's less what the bare slabs gain in DFT. Band edges are those of the unstrained bulk crystals in HSE06, plus any spin–orbit shift from r²SCAN in VASP, lined up by the atoms' potentials in each slab's middle, and followed to the interface along any field there.", "check_against_measurements": {"summary": "The valence offsets were compared with published measurements on 103 pairs, whatever face was measured, and the conduction offsets on 40, many of them derived from measured gaps. They were 0.91 and 0.93 eV off (root mean square). Half of the valence offsets were within 0.38 eV, but 19 missed by over 1 eV, and the worst by 3.9 eV. Sorted afterwards, those with a face that is said to be made neutral by a partly filled plane, or with a warning of a field, did no better than predicting no change, and those with a gap of over 6 eV were about 1.2 eV off. The work and the dipole are unchecked. About a fifth of the library was added after this comparison: most of its magnets, ordered alloys and semimetals, every crystal of over 24 atoms, and those with Pr, Nd or a noble gas.", "properties": {"valence offset": {"bar": "missed, with a mean error in a change of 0.92 eV, against a bar of 0.35 and 1.76 for predicting no change", "least_change_taken_as_resolved": "0.95 eV"}, "conduction offset": {"bar": "missed, with a mean error in a change of 0.70 eV, against a bar of 0.35 and 1.42 for predicting no change", "least_change_taken_as_resolved": "0.95 eV"}}}, "known_limit": "Where our DFT code holds a lanthanide's 4f shell in the core, it uses pslibrary's PAW files with an added f projector. That projector was set by agreement with VASP, so a repeat in VASP isn't wholly independent. Our DFT code often warns that a k-mesh, which is shifted off Γ, lacks the crystal's symmetry. For 107 bulk crystals with that warning, the HSE06 gaps were within 0.1 eV of VASP's. Its effect on the slabs is untested.", "warnings": ["The 4f electrons of Lu are held in the core, as for a trivalent atom, by pslibrary's PAW files with an added f projector that was set by agreement with VASP.", "Nothing tests how far the two crystals would react in time, or whether this interface could be grown. Other faces, endings or oxygen contents can give very different values."], "substrate": {"formula": "SiC", "space_group": "F-43m", "lattice_lengths_A": [4.35, 4.35, 4.35], "face": "(110)", "cells_in_the_ending": 1, "outer_planes_before_relaxing": "SiC, SiC at 1.5 Å", "on_the_relaxed_bare_face": "each element's outermost atom lies at a depth of 0.0 Å for C and 0.2 Å for Si", "hse06_gap_eV": 2.22, "r2scan_rvv10_gap_without_spin_orbit_coupling_eV": 1.68, "spin_orbit_coupling_included": false, "bare_ionisation_energy_eV": 6.71, "bare_electron_affinity_eV": 4.49}, "film": {"formula": "LaLuO3", "space_group": "Pnma", "lattice_lengths_A": [5.956, 8.295, 5.778], "face": "(001)", "cells_in_the_ending": 1, "outer_planes_before_relaxing": "O₂, O at 0.5 Å, La₂Lu₂ at 1.1 Å, O at 1.8 Å", "on_the_relaxed_bare_face": "each element's outermost atom lies at a depth of 0.0 Å for O, 0.6 Å for La and 0.9 Å for Lu", "note": "The lattice lengths are the unstrained crystal's, and the bare levels the strained film's.", "hse06_gap_eV": 6.56, "r2scan_rvv10_gap_without_spin_orbit_coupling_eV": 5.11, "spin_orbit_coupling_included": true, "bare_ionisation_energy_eV": 5.98, "bare_electron_affinity_eV": -0.58}, "fit": "1 cell of LaLuO₃(001) on 4 of SiC(110), with [100] along [1-10], in 53.5 Å² and 166 atoms; the film is strained by +4.9% and +3.3% in the plane and −3.2% along its normal", "values": {"valence_offset_eV": -1.88, "conduction_offset_eV": 2.45, "work_of_separation_J_per_m2": 2.46, "shortest_distance_across_A": 1.65, "interface_dipole_eV": -2.62, "alignment": "straddling (type I), with the lower conduction edge in SiC and the higher valence edge in SiC"}, "standard_errors": {}, "definitions": {"valence_offset_eV": "The film's valence edge less the substrate's.", "conduction_offset_eV": "The film's conduction edge less the substrate's.", "work_of_separation_J_per_m2": "The energy to part the interface into two relaxed slabs, with the film still strained.", "shortest_distance_across_A": "The shortest distance between an atom of the substrate and one of the film.", "interface_dipole_eV": "How far joining raises the film's levels against the substrate's, from where a common vacuum level puts them."}, "search": ["the learned potential PET-MAD, with D3's dispersion, relaxed 32 placings, and has a work of separation of 2.51 J/m² for this one", "SiC ends, before relaxing and in one cell of its face, in SiC, SiC at 1.5 Å", "LaLuO₃ ends, before relaxing and in one cell of its face, in O₂, O at 0.5 Å, La₂Lu₂ at 1.1 Å, O at 1.8 Å"], "other_endings": [], "bonding": "shortest distance across 1.65 Å (O–Si, the film's atom first); contacts within 1.17 times their covalent radii and 0.7 Å of both atoms' shortest: O–Si 3.7 per nm² at 1.65–1.67 Å, La–C 3.7 per nm² at 2.67–2.71 Å, Lu–C 3.7 per nm² at 2.95–2.96 Å, Lu–Si 3.7 per nm² at 3.32–3.33 Å", "structure": {"cell_A": [[6.152, 0.0, 0.0], [0.0, 8.701, 0.0], [0.0, 0.0, 50.4]], "symbols": "Si C Si C Si C Si C Si C Si C Si C Si C Si C Si C Si C Si C Si C Si C Si C Si C Si C Si C Si C Si C Si C Si C Si C Si C Si C Si C Si C Si C Si C Si C Si C Si C Si C Si C Si C Si C Si C Si C Si C Si C Si C Si C Si C Si C Si C Si C Si C Si C O O O La Lu Lu La O O O O O O La Lu Lu La O O O O O O La Lu Lu La O O O O O O La Lu Lu La O O O O O O La Lu Lu La O O O O O O La Lu Lu La O O O O O O La Lu Lu La O O O", "substrate_atoms": 96, "positions_from_the_learned_potential_A": [[1.53, 1.95, 6.96], [6.15, 1.13, 6.72], [6.15, 0.0, 8.19], [1.54, 3.29, 8.23], [1.54, 2.17, 9.8], [6.15, 1.08, 9.77], [6.15, 0.0, 11.31], [1.54, 3.27, 11.32], [1.54, 2.18, 12.85], [0.0, 1.09, 12.85], [0.0, 0.0, 14.39], [1.54, 3.26, 14.39], [1.54, 2.18, 15.93], [0.0, 1.09, 15.93], [0.0, 0.0, 17.47], [1.54, 3.26, 17.47], [1.54, 2.18, 19.0], [6.15, 1.09, 18.99], [6.15, 8.69, 20.5], [1.54, 3.27, 20.53], [1.54, 2.17, 22.07], [0.01, 1.1, 22.05], [0.01, 8.46, 23.3], [1.53, 3.24, 23.56], [1.53, 6.3, 6.96], [6.15, 5.48, 6.72], [6.15, 4.35, 8.19], [1.54, 7.64, 8.23], [1.54, 6.52, 9.8], [6.15, 5.43, 9.77], [6.15, 4.35, 11.31], [1.54, 7.62, 11.32], [1.54, 6.53, 12.85], [0.0, 5.44, 12.85], [0.0, 4.35, 14.39], [1.54, 7.61, 14.39], [1.54, 6.53, 15.93], [0.0, 5.44, 15.93], [0.0, 4.35, 17.47], [1.54, 7.61, 17.47], [1.54, 6.53, 19.0], [6.15, 5.45, 18.99], [6.15, 4.35, 20.5], [1.54, 7.61, 20.54], [1.56, 6.52, 22.1], [0.0, 5.47, 22.07], [0.01, 4.1, 23.28], [1.55, 7.61, 23.61], [4.61, 1.95, 6.96], [3.07, 1.13, 6.72], [3.08, 0.0, 8.19], [4.61, 3.29, 8.23], [4.61, 2.17, 9.8], [3.07, 1.08, 9.77], [3.08, 0.0, 11.31], [4.61, 3.27, 11.32], [4.61, 2.18, 12.85], [3.08, 1.09, 12.85], [3.08, 0.0, 14.39], [4.61, 3.26, 14.39], [4.61, 2.18, 15.93], [3.08, 1.09, 15.93], [3.08, 0.0, 17.47], [4.61, 3.26, 17.47], [4.61, 2.18, 19.01], [3.08, 1.09, 19.01], [3.08, 8.7, 20.54], [4.62, 3.26, 20.55], [4.61, 2.17, 22.12], [3.07, 1.1, 22.09], [3.05, 8.69, 23.6], [4.62, 3.3, 23.6], [4.61, 6.3, 6.96], [3.07, 5.48, 6.72], [3.08, 4.35, 8.19], [4.61, 7.64, 8.23], [4.61, 6.52, 9.8], [3.07, 5.43, 9.77], [3.08, 4.35, 11.31], [4.61, 7.62, 11.32], [4.61, 6.53, 12.85], [3.08, 5.44, 12.85], [3.08, 4.35, 14.39], [4.61, 7.61, 14.39], [4.61, 6.53, 15.93], [3.08, 5.44, 15.93], [3.08, 4.35, 17.47], [4.61, 7.61, 17.47], [4.61, 6.53, 19.01], [3.08, 5.44, 19.01], [3.08, 4.35, 20.55], [4.61, 7.6, 20.55], [4.6, 6.53, 22.14], [3.08, 5.43, 22.12], [3.06, 4.24, 23.6], [4.59, 7.7, 23.59], [0.79, 4.86, 43.68], [0.8, 0.07, 43.68], [5.31, 2.46, 43.03], [1.88, 6.82, 43.06], [4.99, 0.28, 42.83], [4.99, 4.65, 42.82], [1.48, 2.47, 43.1], [4.4, 6.82, 42.61], [2.97, 4.01, 41.9], [2.97, 0.92, 41.9], [5.79, 4.39, 40.95], [5.79, 0.53, 40.95], [1.41, 6.82, 40.84], [4.4, 2.46, 40.34], [1.7, 0.3, 40.17], [1.7, 4.63, 40.17], [5.14, 6.82, 39.98], [1.96, 2.47, 39.53], [3.47, 5.27, 39.01], [3.47, 8.36, 39.01], [0.46, 5.24, 38.45], [0.46, 8.39, 38.44], [5.08, 2.47, 37.99], [2.04, 6.82, 37.48], [4.79, 0.29, 37.34], [4.79, 4.64, 37.34], [1.38, 2.47, 37.2], [4.5, 6.82, 36.69], [2.96, 4.04, 36.24], [2.96, 0.9, 36.24], [6.04, 4.04, 35.65], [6.04, 0.89, 35.65], [1.42, 6.82, 35.2], [4.46, 2.46, 34.68], [1.71, 0.29, 34.55], [1.71, 4.64, 34.55], [5.12, 6.81, 34.41], [2.01, 2.47, 33.89], [3.54, 5.25, 33.44], [3.54, 8.39, 33.44], [0.46, 5.24, 32.86], [0.46, 8.39, 32.85], [5.08, 2.47, 32.4], [2.04, 6.82, 31.89], [4.79, 0.29, 31.75], [4.79, 4.64, 31.75], [1.38, 2.47, 31.61], [4.5, 6.82, 31.1], [2.96, 4.04, 30.65], [2.96, 0.9, 30.65], [6.12, 4.09, 30.07], [6.12, 0.86, 30.07], [1.49, 6.82, 29.41], [4.47, 2.46, 29.06], [1.77, 0.31, 28.93], [1.77, 4.62, 28.91], [5.1, 6.78, 28.82], [2.05, 2.47, 28.33], [3.85, 4.77, 28.07], [3.82, 0.12, 28.06], [0.73, 5.0, 26.97], [0.75, 0.04, 26.94], [5.25, 2.45, 26.71], [2.09, 6.85, 26.08], [4.84, 0.25, 26.22], [4.85, 4.62, 26.23], [1.45, 2.4, 26.12], [4.54, 6.81, 26.49], [2.99, 4.89, 25.11], [3.0, 0.71, 25.1]], "relaxed_positions_A": [[1.53, 1.95, 6.96], [6.15, 1.13, 6.72], [6.15, 0.0, 8.19], [1.54, 3.29, 8.23], [1.54, 2.17, 9.8], [6.15, 1.08, 9.77], [6.15, 0.0, 11.31], [1.54, 3.27, 11.32], [1.54, 2.18, 12.85], [0.0, 1.09, 12.85], [0.0, 0.0, 14.39], [1.54, 3.26, 14.39], [1.54, 2.18, 15.93], [0.0, 1.09, 15.93], [0.0, 0.0, 17.47], [1.54, 3.26, 17.47], [1.54, 2.18, 19.0], [6.15, 1.09, 19.0], [6.15, 8.68, 20.51], [1.54, 3.26, 20.53], [1.55, 2.17, 22.08], [0.01, 1.1, 22.06], [0.01, 8.46, 23.31], [1.53, 3.24, 23.58], [1.53, 6.3, 6.96], [6.15, 5.48, 6.72], [6.15, 4.35, 8.19], [1.54, 7.64, 8.23], [1.54, 6.52, 9.8], [6.15, 5.43, 9.77], [6.15, 4.35, 11.31], [1.54, 7.62, 11.32], [1.54, 6.53, 12.85], [0.0, 5.44, 12.85], [0.0, 4.35, 14.39], [1.54, 7.61, 14.39], [1.54, 6.53, 15.93], [0.0, 5.44, 15.93], [0.0, 4.35, 17.47], [1.54, 7.61, 17.47], [1.55, 6.53, 19.01], [6.15, 5.45, 19.0], [6.15, 4.34, 20.51], [1.54, 7.61, 20.55], [1.56, 6.52, 22.11], [0.0, 5.47, 22.07], [0.01, 4.11, 23.29], [1.55, 7.61, 23.62], [4.61, 1.95, 6.96], [3.07, 1.13, 6.72], [3.08, 0.0, 8.19], [4.61, 3.29, 8.23], [4.61, 2.17, 9.8], [3.07, 1.08, 9.77], [3.08, 0.0, 11.31], [4.61, 3.27, 11.32], [4.61, 2.18, 12.85], [3.08, 1.09, 12.85], [3.08, 0.0, 14.39], [4.61, 3.26, 14.39], [4.61, 2.18, 15.93], [3.08, 1.09, 15.93], [3.08, 0.0, 17.47], [4.61, 3.26, 17.47], [4.61, 2.18, 19.01], [3.08, 1.09, 19.01], [3.08, 8.7, 20.56], [4.61, 3.25, 20.56], [4.61, 2.17, 22.14], [3.07, 1.11, 22.11], [3.06, 8.68, 23.61], [4.64, 3.29, 23.64], [4.61, 6.3, 6.96], [3.07, 5.48, 6.72], [3.08, 4.35, 8.19], [4.61, 7.64, 8.23], [4.61, 6.52, 9.8], [3.07, 5.43, 9.77], [3.08, 4.35, 11.31], [4.61, 7.62, 11.32], [4.61, 6.53, 12.85], [3.08, 5.44, 12.85], [3.08, 4.35, 14.39], [4.61, 7.61, 14.39], [4.61, 6.53, 15.93], [3.08, 5.44, 15.93], [3.08, 4.35, 17.47], [4.61, 7.61, 17.47], [4.61, 6.53, 19.01], [3.08, 5.44, 19.01], [3.08, 4.35, 20.56], [4.61, 7.6, 20.56], [4.6, 6.53, 22.16], [3.08, 5.44, 22.13], [3.06, 4.25, 23.61], [4.6, 7.69, 23.63], [0.73, 4.84, 43.7], [0.74, 0.05, 43.7], [5.25, 2.44, 43.05], [1.82, 6.8, 43.08], [4.93, 0.26, 42.84], [4.93, 4.63, 42.84], [1.42, 2.45, 43.12], [4.34, 6.8, 42.63], [2.91, 3.99, 41.92], [2.91, 0.9, 41.92], [5.73, 4.37, 40.97], [5.73, 0.51, 40.97], [1.35, 6.8, 40.86], [4.34, 2.44, 40.36], [1.65, 0.28, 40.19], [1.65, 4.61, 40.19], [5.08, 6.8, 39.99], [1.9, 2.45, 39.55], [3.41, 5.25, 39.03], [3.41, 8.35, 39.03], [0.4, 5.22, 38.46], [0.4, 8.37, 38.46], [5.03, 2.45, 38.01], [1.98, 6.8, 37.5], [4.73, 0.27, 37.36], [4.73, 4.62, 37.36], [1.32, 2.45, 37.22], [4.44, 6.8, 36.71], [2.9, 4.02, 36.26], [2.91, 0.88, 36.26], [5.98, 4.02, 35.67], [5.98, 0.88, 35.67], [1.36, 6.8, 35.22], [4.4, 2.45, 34.7], [1.65, 0.27, 34.56], [1.65, 4.62, 34.56], [5.06, 6.8, 34.42], [1.95, 2.45, 33.91], [3.48, 5.23, 33.46], [3.48, 8.37, 33.46], [0.4, 5.22, 32.87], [0.4, 8.37, 32.87], [5.03, 2.45, 32.42], [1.98, 6.8, 31.91], [4.73, 0.27, 31.77], [4.73, 4.62, 31.77], [1.32, 2.45, 31.63], [4.44, 6.8, 31.12], [2.9, 4.02, 30.66], [2.91, 0.88, 30.66], [6.05, 4.11, 30.09], [6.05, 0.81, 30.1], [1.45, 6.8, 29.41], [4.41, 2.44, 29.09], [1.71, 0.29, 28.96], [1.72, 4.59, 28.94], [5.05, 6.75, 28.85], [1.96, 2.45, 28.37], [3.76, 4.74, 28.09], [3.73, 0.09, 28.08], [0.68, 4.95, 26.99], [0.7, 0.03, 26.98], [5.18, 2.42, 26.77], [2.04, 6.83, 26.12], [4.78, 0.23, 26.29], [4.79, 4.6, 26.28], [1.41, 2.37, 26.15], [4.53, 6.79, 26.55], [2.99, 4.89, 25.13], [2.98, 0.67, 25.14]], "largest_force_eV_per_A": 0.027}, "notes_on_the_results": {"warnings": ["In the slab of LaLuO₃, the elements' potentials have shifted from the bulk's by amounts that differ by 0.51 eV, and their mean places its edges."]}, "run_times": ["structure search with the learned potential PET-MAD and D3 (166 atoms): 457 s on 16 vCPUs (AMD EPYC).", "r²SCAN+rVV10 potentials and edges of a bulk crystal in our DFT code (2 atoms): 6 s on 16 vCPUs (Intel Xeon).", "HSE06 band edges of a bulk crystal in our DFT code (2 atoms): 8 s on 16 vCPUs (Intel Xeon).", "r²SCAN+rVV10 potentials and edges of a bulk crystal in our DFT code (20 atoms): 13 s on 16 vCPUs (AMD EPYC).", "HSE06 band edges of a bulk crystal in our DFT code (20 atoms): 108 s on 60 vCPUs (AMD EPYC).", "r²SCAN+rVV10 relaxation of a slab in our DFT code, 2 runs (70 to 166 atoms): 229 to 1,935 s each on 16 vCPUs (AMD EPYC, Intel Xeon).", "r²SCAN+rVV10 single point of a slab in our DFT code, 2 runs (70 to 166 atoms): 170 to 510 s each on 16 vCPUs (AMD EPYC).", "r²SCAN+rVV10 relaxation of a slab in our DFT code (96 atoms): 50 s on 16 vCPUs (AMD EPYC).", "r²SCAN+rVV10 single point of a slab in our DFT code (96 atoms): 39 s on 16 vCPUs (AMD EPYC)."]}